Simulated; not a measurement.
{"formula": "La2Ir3Sn", "space_group": "R-3m", "property": "plasma frequency and Fermi velocity", "method": {"name": "r²SCAN", "program": "The DFT code and BoltzTraP2 26.3.1", "known_error": "In our tests on 28 metals, its plasma frequencies missed the measured ones by 13% in the median and were mostly too high, most of all in the magnets Fe and FeSn, at 1.7 and 2.6 times the measured."}, "notes": ["BoltzTraP2 interpolated the bands from 189 irreducible k-points. The sums over the Fermi surface are at 300 K, without spin–orbit coupling. The plasma frequency is Drude's, unscreened. All electrons are taken to have one mean free path λ, which isn't calculated. Correlations that make electrons heavier are left out."], "structure": {"cell": {"a": 5.779, "c": 12.737}, "sites": [["La", "6c", 0, 0, 0.3753], ["Ir", "9d", 0.5, 0, 0.5], ["Sn", "3a", 0, 0, 0]], "relaxed_in": "r²SCAN", "starting_structure": "a guess, made by putting other elements into a known structure and scaling its cell"}, "values": {"plasma_frequency_eV": 4.09, "rms_fermi_velocity_1e5_m_per_s": 4.43, "resistivity_times_mean_free_path_1e-16_ohm_m2": 14.0, "lowest_plasma_frequency_eV": 3.6, "highest_plasma_frequency_eV": 4.91, "resistivity_times_mean_free_path_along_best_axis_1e-16_ohm_m2": 10.5, "resistivity_times_mean_free_path_along_worst_axis_1e-16_ohm_m2": 16.8}, "ground_state": {"method": "r²SCAN", "program": "dft", "energy_above_hull_meV_per_atom": 110, "magnetic_order": "none"}, "notes_on_the_results": {"notes": ["The plasma frequency is 3.60 eV in the ab plane and 4.91 along c, with a root mean square of 4.09. On their own k-mesh, these sums have 0.67 states per eV and atom at the Fermi level.", "The resistivity times λ is 16.8 × 10⁻¹⁶ Ω m² in the ab plane and 10.5 along c, with a harmonic mean of 14.0."]}, "run_times": {"this_property": ["r²SCAN single point with band energies, 2 runs (6 atoms, 432 k-points): 8 s (bands at 77 k-points) and 24 s (bands at 189 k-points) on 4 vCPUs (AMD EPYC).", "r²SCAN single point with band energies (6 atoms, 432 k-points, bands at 320 k-points): 12 s on 16 vCPUs (AMD EPYC).", "BoltzTraP2, band interpolation and Boltzmann transport, 2 runs (6 atoms, 5 bands): 4 s (77 irreducible k-points) and 4 s (189 irreducible k-points) on 4 vCPUs (AMD EPYC).", "Together these used 5.9 vCPU-minutes."]}}